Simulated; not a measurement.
{"series": "Adsorption of NH2 on H-ended (100) faces", "what_changes": "the semiconductor", "about": "These values are gathered from the members' own records, and the series may have further members that aren't given here. A pair of members is compared in the methods that have both. The methods disagree on it if two put it in opposite orders, each by more than any stated margin, and it's otherwise too close to tell if one is within that margin. Signs are counted likewise. A percentage is null where the mean size is within the margin. Agreement between methods doesn't show that they're right.", "quantities": [{"quantity": "adsorption energy, in eV", "methods_and_checks": ["Plane-wave PAW DFT, with one adsorbate in a periodic slab's cell. A learned potential proposed the poses, r²SCAN+rVV10 relaxed the best, and the other functionals took its lowest structure, which they relaxed again on metals and left as it was elsewhere, so another form may be lower in them. Each value is for the lowest structure found in which the adsorbate stays whole, counted from the clean slab and the free adsorbate, and is negative for binding. A member that reacted in every start, or in effect in its lowest structure, is missing. Reactions weren't searched for and no barrier was calculated, so a member with no remark on a lower product may be only metastable too. Members can also differ in their cell, as each one's coverage shows, and unlike surfaces in their slab's thickness and in how fully they're ended."], "members": [{"member": "diamond(100)-(2×1), with one H on each dimer atom", "note": "1.0 per nm²; no bond to the surface; its class is unchecked against measurements", "r²SCAN+rVV10": -0.16, "rev-vdW-DF2": -0.19, "RPBE-D3": -0.18, "HSE06-D3": -0.14, "ωB97M-V": -0.14}, {"member": "Si(100)-(2×1), with one H on each dimer atom", "note": "0.8 per nm²; N bonded to the surface's Si at 1.73 Å, with 1 Si–Si bond of the slab opened; the search also met a lower product of a reaction, at -2.10 eV in r²SCAN+rVV10; that product may have a partly filled band, so its energy may depend more than usual on the coverage; its class is unchecked against measurements; its own record has a doubt", "r²SCAN+rVV10": -1.69, "rev-vdW-DF2": -1.77, "RPBE-D3": -1.6, "HSE06-D3": -1.75, "ωB97M-V": -1.76}, {"member": "Si₀.₅Ge₀.₅(100)-(2×1), with one H on each dimer atom", "note": "0.8 per nm²; N bonded to the surface's Si at 1.72 Å, with 1 Ge–Si bond of the slab opened; its class is unchecked against measurements", "r²SCAN+rVV10": -1.89, "rev-vdW-DF2": -2.02, "RPBE-D3": -1.86, "HSE06-D3": -1.93, "ωB97M-V": -1.99}, {"member": "Ge(100)-(2×1), with one H on each dimer atom", "note": "0.8 per nm²; N bonded to the surface's Ge at 1.86 Å, with 1 Ge–Ge bond of the slab opened; the search also met a lower product of a reaction, at -1.90 eV in r²SCAN+rVV10; its class is unchecked against measurements", "r²SCAN+rVV10": -1.28, "rev-vdW-DF2": -1.4, "RPBE-D3": -1.28, "HSE06-D3": -1.34, "ωB97M-V": -1.42}, {"member": "GaAs(100)-(2×2), ending in As dimers with one H each", "note": "0.8 per nm²; N bonded to the surface's Ga at 2.12 Å; this state may have a partly filled band, so its energy may depend more than usual on the coverage; the search also met a lower product of a reaction, at -2.05 eV in r²SCAN+rVV10; its class is unchecked against measurements; its own record has a doubt", "r²SCAN+rVV10": -1.06, "rev-vdW-DF2": -1.45, "RPBE-D3": -1.18, "HSE06-D3": -0.83}, {"member": "InP(100)-(2×2), ending in P dimers with one H each", "note": "0.7 per nm²; N bonded to the surface's P at 1.69 Å; this state may have a partly filled band, so its energy may depend more than usual on the coverage; the search also met a lower product of a reaction, at -2.03 eV in r²SCAN+rVV10; its class is unchecked against measurements; its own record has a doubt", "r²SCAN+rVV10": -1.47, "rev-vdW-DF2": -1.86, "RPBE-D3": -1.51, "HSE06-D3": -1.45}], "agreement": {"margin": 0.05, "all methods": {"on_each_member's_sign": {"agree": 6, "disagree": 0}, "on_each_pair's_order": {"agree": 13, "disagree": 1, "too_close_to_tell": 1}}, "rev-vdW-DF2 against r²SCAN+rVV10": {"on_each_member's_sign": {"agree": 6, "disagree": 0}, "on_each_pair's_order": {"agree": 13, "disagree": 1, "too_close_to_tell": 1}, "mean_difference": -0.19, "mean_absolute_difference_as_percent_of_the_mean_size": 15.1, "mean_absolute_difference_in_changes_between_members_as_percent_of_their_mean_size": 25.5}, "RPBE-D3 against r²SCAN+rVV10": {"on_each_member's_sign": {"agree": 6, "disagree": 0}, "on_each_pair's_order": {"agree": 15, "disagree": 0}, "mean_difference": -0.01, "mean_absolute_difference_as_percent_of_the_mean_size": 4.0, "mean_absolute_difference_in_changes_between_members_as_percent_of_their_mean_size": 11.9}, "HSE06-D3 against r²SCAN+rVV10": {"on_each_member's_sign": {"agree": 6, "disagree": 0}, "on_each_pair's_order": {"agree": 15, "disagree": 0}, "mean_difference": 0.0183, "mean_absolute_difference_as_percent_of_the_mean_size": 5.7, "mean_absolute_difference_in_changes_between_members_as_percent_of_their_mean_size": 16.3}, "ωB97M-V against r²SCAN+rVV10": {"on_each_member's_sign": {"agree": 4, "disagree": 0}, "on_each_pair's_order": {"agree": 6, "disagree": 0}, "mean_difference": -0.0725, "mean_absolute_difference_as_percent_of_the_mean_size": 6.6, "mean_absolute_difference_in_changes_between_members_as_percent_of_their_mean_size": 9.1}}}]}